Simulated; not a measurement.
{"material": "Fm-3m Co(100) on F-43m ZnSe(100)", "family": "metals on semiconductors and insulators", "design": {"substrate": "ZnSe", "film": "Co Fm-3m", "fit": 1}, "method": "One abrupt interface between two stoichiometric slabs in vacuum, at 0 K, with the film strained to the substrate. Indices are on the axes of each space group's standard setting. Each crystal was relaxed beforehand in r²SCAN+rVV10 in VASP. The learned potential PET-MAD ranked its faces and endings, and with D3 chose the arrangement, and but for magnetic metals and some other magnets set the film's thinning and inner displacements and each slab's far face, which DFT holds as they are. r²SCAN+rVV10 in our DFT code (PAW, 480 eV, dipole correction) relaxed up to 6 Å on each side of the interface, and the same atoms of each slab alone, for up to three pairs of endings. The values are those of the pair with the highest work of separation less the cost of its two cuts, which is the potential's less what the bare slabs gain in DFT. Band edges are those of the unstrained bulk crystals in HSE06, plus any spin–orbit shift from r²SCAN in VASP, lined up by the atoms' potentials in each slab's middle, and followed to the interface along any field there.", "check_against_measurements": {"summary": "The barriers were compared with published measurements on 249 pairs, whatever face was measured and with a pair's two barriers related by its measured gap, and were 0.45 eV off for electrons and 0.53 for holes (root mean square), with the largest misses on wide gaps. Their differences between two substrates under one metal beat predicting none, though for electrons only narrowly without the gaps of over 5 eV, but those between two metals on one substrate didn't: they were 0.44 eV off against 0.38, though 70% of those measured at 0.2 eV or more had the right sign. The works were compared with those of 62 pairs, mostly from liquid drops on ceramics or glass and then raised by 28% (the median by which the solid metals' calculated surface energies exceed their liquids' measured surface tensions), and were 0.76 J/m² too high on average, most of all on nitrides, SiC and diamond, and their differences were worse than predicting none (1.04 against 0.54 J/m²). The dipole is unchecked. Where two metals' barriers were calculated to differ by 0.65 eV or more, the measured difference was typically a third of that, so a ranking of metals is the calculation's, and may not hold in real contacts. The 25 electron barriers that were calculated at 0.6 eV or less, with 1.5 eV or more for holes, were 0.5 eV too low on average. About a fifth of the library was added after this comparison: most of its magnets, ordered alloys and semimetals, every crystal of over 24 atoms, and those with Pr, Nd or a noble gas. Eleven electron barriers with those metals, seven of them Cr's, were then 0.77 eV off, or 0.43 without Cr on BN, which was 2.2 eV too low. Three more were stopped unfinished.", "properties": {"electron barrier": {"bar": "missed, with an error in a change of substrate of 0.63 eV, against a bar of 0.40 and 1.31 for predicting no change", "least_change_taken_as_resolved": "0.65 eV"}, "hole barrier": {"bar": "missed, with an error in a change of substrate of 0.80 eV, against a bar of 0.40 and 1.71 for predicting no change", "least_change_taken_as_resolved": "0.8 eV"}}, "failed": {"a barrier's change between two metals on one substrate": "an error of 0.44 eV, against a bar of 0.40 and 0.38 for predicting no change", "work of separation": "an error in a change of 1.04 J/m², against a bar of 0.45 and 0.54 for predicting no change"}}, "warnings": ["Nothing tests how far the two crystals would react in time, or whether this interface could be grown. Other faces, endings or oxygen contents can give very different values."], "caution": "Some of these results are doubtful; see the notes after them.", "substrate": {"formula": "ZnSe", "space_group": "F-43m", "lattice_lengths_A": [5.645, 5.645, 5.645], "face": "(100)", "cells_in_the_ending": 2, "outer_planes_before_relaxing": "Se, Zn₂ at 1.4 Å, Se₂ at 2.8 Å", "on_the_relaxed_bare_face": "each element's outermost atom lies at a depth of 0.0 Å for Se and 1.7 Å for Zn", "hse06_gap_eV": 2.34, "r2scan_rvv10_gap_without_spin_orbit_coupling_eV": 1.87, "spin_orbit_coupling_included": true, "bare_ionisation_energy_eV": 7.23, "bare_electron_affinity_eV": 4.89}, "film": {"formula": "Co", "space_group": "Fm-3m", "lattice_lengths_A": [3.502, 3.502, 3.502], "face": "(100)", "cells_in_the_ending": 1, "outer_planes_before_relaxing": "Co, Co at 1.8 Å", "note": "The lattice lengths are the unstrained crystal's, and the bare levels the strained film's.", "bare_work_function_eV": 4.44}, "fit": "5 cells of Co(100) on 2 of ZnSe(100), with [031] along [001], in 31.9 Å² and 63 atoms; the film is strained by +1.9% and +1.9% in the plane and −2.1% along its normal", "values": {"electron_barrier_eV": 1.42, "hole_barrier_eV": 0.93, "work_of_separation_J_per_m2": 1.9, "shortest_distance_across_A": 2.35, "interface_dipole_eV": -1.87}, "standard_errors": {}, "definitions": {"electron_barrier_eV": "The substrate's conduction edge less the Fermi level.", "hole_barrier_eV": "The Fermi level less the substrate's valence edge.", "work_of_separation_J_per_m2": "The energy to part the interface into two relaxed slabs, with the film still strained.", "shortest_distance_across_A": "The shortest distance between an atom of the substrate and one of the film.", "interface_dipole_eV": "How far joining raises the film's levels against the substrate's, from where a common vacuum level puts them."}, "search": ["the learned potential PET-MAD, with D3's dispersion, relaxed 32 placings of 2 pairs of endings, and has a work of separation of 2.63 J/m² for this one", "ZnSe(100) is made neutral by a partly filled outer plane, and ends, before relaxing and in 2 cells of its face, in Se, Zn₂ at 1.4 Å, Se₂ at 2.8 Å", "the potential has no spin, and was given Ni in place of Co", "in the search, ferromagnetic Co kept its bulk's structure throughout"], "other_endings": ["in the same DFT with ZnSe ending in Zn, Se₂ at 1.4 Å, Zn₂ at 2.8 Å, which ranks 0.31 J/m² behind: electron barrier 0.53 eV, hole barrier 1.81 eV, dipole +0.39 eV and work of separation 1.30 J/m², with a bare ionisation energy of 5.85 eV for ZnSe and Co–Zn nearest across (its joined cell's furthest atom, of Zn, moved 1.22 Å; less sure, for a rearranged joined cell and a rearranged bare slab)"], "bonding": "shortest distance across 2.35 Å (Co–Se, the film's atom first); contacts within 1.17 times their covalent radii and 0.7 Å of both atoms' shortest: Co–Se 12.6 per nm² at 2.35–2.48 Å, Co–Zn 12.6 per nm² at 2.49–2.62 Å", "structure": {"cell_A": [[3.991, 3.991, 0.0], [-3.991, 3.991, 0.0], [0.0, 0.0, 44.8]], "symbols": "Se Zn Zn Se Se Zn Zn Se Se Zn Zn Se Se Zn Zn Se Se Zn Zn Se Se Zn Zn Se Se Zn Zn Se Co Co Co Co Co Co Co Co Co Co Co Co Co Co Co Co Co Co Co Co Co Co Co Co Co Co Co Co Co Co Co Co Co Co Co", "substrate_atoms": 28, "positions_from_the_learned_potential_A": [[-0.01, 1.99, 6.95], [-0.0, 0.49, 8.68], [-0.0, 3.5, 8.67], [1.99, 3.99, 10.0], [-2.0, 3.99, 9.99], [-1.97, 5.99, 11.42], [1.98, 5.99, 11.43], [-0.0, 2.0, 12.83], [-0.0, 5.99, 12.83], [0.0, 0.0, 14.24], [0.0, 3.99, 14.24], [2.0, 3.99, 15.65], [-2.0, 3.99, 15.65], [2.0, 2.0, 17.06], [-2.0, 2.0, 17.06], [0.0, 2.0, 18.48], [0.0, 5.99, 18.48], [0.0, 0.0, 19.89], [0.0, 3.99, 19.89], [2.0, 3.99, 21.32], [-2.0, 4.0, 21.25], [-1.94, 5.94, 22.71], [-2.05, 2.06, 22.69], [-0.02, 1.94, 24.05], [0.02, 5.91, 24.16], [3.37, 3.96, 25.47], [0.69, 3.62, 25.72], [-1.93, 4.18, 26.14], [2.11, 4.2, 37.85], [-1.08, 6.6, 36.13], [2.11, 4.2, 34.42], [-1.08, 6.6, 32.71], [2.11, 4.2, 30.99], [-1.08, 6.6, 29.28], [2.11, 4.2, 27.57], [0.51, 7.4, 37.85], [1.31, 5.8, 36.13], [0.51, 7.4, 34.42], [1.31, 5.8, 32.71], [0.51, 7.4, 30.99], [1.31, 5.8, 29.28], [0.51, 7.4, 27.57], [1.31, 1.81, 37.85], [-1.88, 4.2, 36.13], [1.31, 1.81, 34.42], [-1.88, 4.2, 32.71], [1.31, 1.81, 30.99], [-1.88, 4.2, 29.28], [1.31, 1.81, 27.57], [-0.29, 5.0, 37.85], [0.51, 3.41, 36.13], [-0.29, 5.0, 34.42], [0.51, 3.41, 32.71], [-0.29, 5.0, 30.99], [0.51, 3.41, 29.28], [-0.29, 5.0, 27.57], [-1.08, 2.61, 37.85], [-0.29, 1.01, 36.13], [-1.08, 2.61, 34.42], [-0.29, 1.01, 32.71], [-1.08, 2.61, 30.99], [-0.29, 1.01, 29.28], [-1.08, 2.61, 27.57]], "relaxed_positions_A": [[-0.01, 1.99, 6.95], [-0.0, 0.49, 8.68], [-0.0, 3.5, 8.67], [1.99, 3.99, 10.0], [-2.0, 3.99, 9.99], [-1.97, 5.99, 11.42], [1.98, 5.99, 11.43], [0.0, 2.0, 12.83], [0.0, 5.99, 12.83], [0.0, 0.0, 14.24], [0.0, 3.99, 14.24], [2.0, 3.99, 15.65], [-2.0, 3.99, 15.65], [2.0, 2.0, 17.06], [-2.0, 2.0, 17.06], [0.0, 2.0, 18.48], [0.0, 5.99, 18.48], [0.0, 0.0, 19.89], [0.0, 3.99, 19.89], [2.0, 3.98, 21.32], [-2.0, 3.99, 21.24], [-1.95, 5.92, 22.69], [-2.02, 2.06, 22.66], [-0.01, 1.97, 24.04], [0.03, 5.92, 24.11], [3.35, 3.97, 25.43], [0.71, 3.81, 25.54], [-1.99, 4.15, 26.11], [2.11, 4.2, 37.86], [-1.09, 6.59, 36.15], [2.11, 4.2, 34.43], [-1.09, 6.59, 32.72], [2.11, 4.2, 31.02], [-1.11, 6.59, 29.33], [2.1, 4.17, 27.59], [0.51, 7.39, 37.86], [1.31, 5.79, 36.15], [0.51, 7.39, 34.43], [1.31, 5.79, 32.72], [0.51, 7.39, 31.02], [1.33, 5.78, 29.31], [0.47, 7.37, 27.71], [1.31, 1.8, 37.86], [-1.89, 4.2, 36.15], [1.31, 1.8, 34.43], [-1.89, 4.2, 32.72], [1.3, 1.8, 31.02], [-1.88, 4.2, 29.32], [1.32, 1.87, 27.64], [-0.29, 5.0, 37.86], [0.51, 3.4, 36.15], [-0.29, 5.0, 34.43], [0.51, 3.4, 32.72], [-0.28, 5.0, 31.02], [0.5, 3.41, 29.31], [-0.26, 5.03, 27.65], [-1.09, 2.6, 37.86], [-0.29, 1.0, 36.15], [-1.09, 2.6, 34.43], [-0.29, 1.0, 32.72], [-1.09, 2.6, 31.02], [-0.28, 1.0, 29.31], [-1.08, 2.53, 27.63]], "largest_force_eV_per_A": 0.063}, "notes_on_the_results": {"known_limit": "Against measurements of liquid metals on crystals with a gap, this method's works of separation did worse than predicting no change. They are those of ideal, clean faces, and can be many times the measured ones, above all on diamond, SiC and nitrides. Our DFT code often warns that a k-mesh, which is shifted off Γ, lacks the crystal's symmetry. For 107 bulk crystals with that warning, the HSE06 gaps were within 0.1 eV of VASP's. Its effect on the slabs is untested. ", "warnings": ["ZnSe's bare levels, and so the dipole, are those of its partly filled plane, and may be far from a real surface's. So may the line-up, where the crystals hardly bond."]}, "run_times": ["structure search with the learned potential PET-MAD and D3 (63 atoms): 125 s on 16 vCPUs (AMD EPYC).", "r²SCAN+rVV10 potentials and edges of a bulk crystal in our DFT code (2 atoms): 5 s on 16 vCPUs (Intel Xeon).", "HSE06 band edges of a bulk crystal in our DFT code (2 atoms): 6 s on 16 vCPUs (AMD EPYC).", "r²SCAN+rVV10 relaxation of a slab in our DFT code, 5 runs (28 to 63 atoms): 31 to 1,014 s each on 16 vCPUs (AMD EPYC, Intel Xeon).", "r²SCAN+rVV10 single point of a slab in our DFT code, 5 runs (28 to 63 atoms): 21 to 1,165 s each on 16 vCPUs (AMD EPYC, Intel Xeon)."]}